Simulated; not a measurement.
{"series": "Adsorption of SiMe3(NMe2) on the H-ended close-packed faces of group IV", "what_changes": "the crystal", "about": "These values are gathered from the members' own records, and the series may have further members that aren't given here. A pair of members is compared in the methods that have both. The methods disagree on it if two put it in opposite orders, each by more than any stated margin, and it's otherwise too close to tell if one is within that margin. Signs are counted likewise. A percentage is null where the mean size is within the margin. Agreement between methods doesn't show that they're right.", "quantities": [{"quantity": "adsorption energy, in eV", "methods_and_checks": ["Plane-wave PAW DFT, with one adsorbate in a periodic slab's cell. A learned potential proposed the poses, r²SCAN+rVV10 relaxed the best, and the other functionals took its lowest structure, which they relaxed again on metals and left as it was elsewhere, so another form may be lower in them. Each value is for the lowest structure found in which the adsorbate stays whole, counted from the clean slab and the free adsorbate, and is negative for binding. A member that reacted in every start, or in effect in its lowest structure, is missing. Reactions weren't searched for and no barrier was calculated, so a member with no remark on a lower product may be only metastable too. Members can also differ in their cell, as each one's coverage shows, and unlike surfaces in their slab's thickness and in how fully they're ended."], "members": [{"member": "diamond(111), with one H on each top C atom", "note": "1.1 per nm²; no bond to the surface; its class is unchecked against measurements", "r²SCAN+rVV10": -0.51, "rev-vdW-DF2": -0.45, "RPBE-D3": -0.48, "HSE06-D3": -0.54, "ωB97M-V": -0.62}, {"member": "4H-SiC(000-1), with one H on each top C atom", "note": "1.0 per nm²; no bond to the surface; its class is unchecked against measurements", "r²SCAN+rVV10": -0.5, "rev-vdW-DF2": -0.5, "RPBE-D3": -0.59, "HSE06-D3": -0.66, "ωB97M-V": -0.62}, {"member": "4H-SiC(0001), with one H on each top Si atom", "note": "1.0 per nm²; no bond to the surface; its class is unchecked against measurements", "r²SCAN+rVV10": -0.41, "rev-vdW-DF2": -0.42, "RPBE-D3": -0.45, "HSE06-D3": -0.56, "ωB97M-V": -0.53}, {"member": "Si(111), with one H on each top Si atom", "note": "0.9 per nm²; no bond to the surface; its class is unchecked against measurements", "r²SCAN+rVV10": -0.38, "rev-vdW-DF2": -0.41, "RPBE-D3": -0.4, "HSE06-D3": -0.51, "ωB97M-V": -0.45}, {"member": "Ge(111), with one H on each top Ge atom", "note": "0.8 per nm²; no bond to the surface; its class is unchecked against measurements", "r²SCAN+rVV10": -0.41, "rev-vdW-DF2": -0.4, "RPBE-D3": -0.42, "HSE06-D3": -0.54, "ωB97M-V": -0.47}], "agreement": {"margin": 0.05, "all methods": {"on_each_member's_sign": {"agree": 5, "disagree": 0}, "on_each_pair's_order": {"agree": 3, "disagree": 0, "too_close_to_tell": 7}}, "rev-vdW-DF2 against r²SCAN+rVV10": {"on_each_member's_sign": {"agree": 5, "disagree": 0}, "on_each_pair's_order": {"agree": 3, "disagree": 0, "too_close_to_tell": 7}, "mean_difference": 0.006, "mean_absolute_difference_as_percent_of_the_mean_size": 5.0, "mean_absolute_difference_in_changes_between_members_as_percent_of_their_mean_size": 57.1}, "RPBE-D3 against r²SCAN+rVV10": {"on_each_member's_sign": {"agree": 5, "disagree": 0}, "on_each_pair's_order": {"agree": 5, "disagree": 0, "too_close_to_tell": 5}, "mean_difference": -0.026, "mean_absolute_difference_as_percent_of_the_mean_size": 8.6, "mean_absolute_difference_in_changes_between_members_as_percent_of_their_mean_size": 77.1}, "HSE06-D3 against r²SCAN+rVV10": {"on_each_member's_sign": {"agree": 5, "disagree": 0}, "on_each_pair's_order": {"agree": 3, "disagree": 0, "too_close_to_tell": 7}, "mean_difference": -0.12, "mean_absolute_difference_as_percent_of_the_mean_size": 27.1, "mean_absolute_difference_in_changes_between_members_as_percent_of_their_mean_size": 80.0}, "ωB97M-V against r²SCAN+rVV10": {"on_each_member's_sign": {"agree": 5, "disagree": 0}, "on_each_pair's_order": {"agree": 6, "disagree": 0, "too_close_to_tell": 4}, "mean_difference": -0.096, "mean_absolute_difference_as_percent_of_the_mean_size": 21.7, "mean_absolute_difference_in_changes_between_members_as_percent_of_their_mean_size": 48.6}}}]}